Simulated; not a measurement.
{"material": "Pmmn Cu₃Sn(021) on P6₃/mmc MoSe₂(0001)", "family": "metals on semiconductors and insulators", "design": {"substrate": "MoSe2", "film": "Cu3Sn", "fit": 1}, "method": "One abrupt interface between two stoichiometric slabs in vacuum, at 0 K, with the film strained to the substrate. Indices are on the axes of each space group's standard setting. Each crystal was relaxed beforehand in r²SCAN+rVV10 in VASP. The learned potential PET-MAD ranked its faces and endings, and with D3 chose the arrangement, and but for magnetic metals and some other magnets set the film's thinning and inner displacements and each slab's far face, which DFT holds as they are. r²SCAN+rVV10 in our DFT code (PAW, 480 eV, dipole correction) relaxed up to 6 Å on each side of the interface, and the same atoms of each slab alone, for up to three pairs of endings. The values are those of the pair with the highest work of separation less the cost of its two cuts, which is the potential's less what the bare slabs gain in DFT. Band edges are those of the unstrained bulk crystals in HSE06, plus any spin–orbit shift from r²SCAN in VASP, lined up by the atoms' potentials in each slab's middle, and followed to the interface along any field there.", "check_against_measurements": {"summary": "The barriers were compared with published measurements on 249 pairs, whatever face was measured and with a pair's two barriers related by its measured gap, and were 0.45 eV off for electrons and 0.53 for holes (root mean square), with the largest misses on wide gaps. Their differences between two substrates under one metal beat predicting none, though for electrons only narrowly without the gaps of over 5 eV, but those between two metals on one substrate didn't: they were 0.44 eV off against 0.38, though 70% of those measured at 0.2 eV or more had the right sign. The works were compared with those of 62 pairs, mostly from liquid drops on ceramics or glass and then raised by 28% (the median by which the solid metals' calculated surface energies exceed their liquids' measured surface tensions), and were 0.76 J/m² too high on average, most of all on nitrides, SiC and diamond, and their differences were worse than predicting none (1.04 against 0.54 J/m²). The dipole is unchecked. Where two metals' barriers were calculated to differ by 0.65 eV or more, the measured difference was typically a third of that, so a ranking of metals is the calculation's, and may not hold in real contacts. The 25 electron barriers that were calculated at 0.6 eV or less, with 1.5 eV or more for holes, were 0.5 eV too low on average. About a fifth of the library was added after this comparison: most of its magnets, ordered alloys and semimetals, every crystal of over 24 atoms, and those with Pr, Nd or a noble gas. Eleven electron barriers with those metals, seven of them Cr's, were then 0.77 eV off, or 0.43 without Cr on BN, which was 2.2 eV too low. Three more were stopped unfinished.", "properties": {"electron barrier": {"bar": "missed, with an error in a change of substrate of 0.63 eV, against a bar of 0.40 and 1.31 for predicting no change", "least_change_taken_as_resolved": "0.65 eV"}, "hole barrier": {"bar": "missed, with an error in a change of substrate of 0.80 eV, against a bar of 0.40 and 1.71 for predicting no change", "least_change_taken_as_resolved": "0.8 eV"}}, "failed": {"a barrier's change between two metals on one substrate": "an error of 0.44 eV, against a bar of 0.40 and 0.38 for predicting no change", "work of separation": "an error in a change of 1.04 J/m², against a bar of 0.45 and 0.54 for predicting no change"}}, "known_limit": "Against measurements of liquid metals on crystals with a gap, this method's works of separation did worse than predicting no change. They are those of ideal, clean faces, and can be many times the measured ones, above all on diamond, SiC and nitrides.", "warnings": ["Nothing tests how far the two crystals would react in time, or whether this interface could be grown. Other faces, endings or oxygen contents can give very different values."], "substrate": {"formula": "MoSe2", "space_group": "P6_3/mmc", "lattice_lengths_A": [3.31, 3.31, 13.126], "face": "(0001)", "cells_in_the_ending": 1, "outer_planes_before_relaxing": "Se, Mo at 1.7 Å", "on_the_relaxed_bare_face": "each element's outermost atom lies at a depth of 0.0 Å for Se and 1.7 Å for Mo", "hse06_gap_eV": 1.4, "r2scan_rvv10_gap_without_spin_orbit_coupling_eV": 1.0, "spin_orbit_coupling_included": true, "bare_ionisation_energy_eV": 5.4, "bare_electron_affinity_eV": 4.0}, "film": {"formula": "Cu3Sn", "space_group": "Pmmn", "lattice_lengths_A": [4.282, 5.459, 4.757], "face": "(021)", "cells_in_the_ending": 1, "outer_planes_before_relaxing": "Cu₃Sn, Cu₃Sn at 0.9 Å, Cu₃Sn at 2.4 Å", "on_the_relaxed_bare_face": "each element's outermost atom lies at a depth of 0.0 Å for Sn and 0.3 Å for Cu", "note": "The lattice lengths are the unstrained crystal's, and the bare levels the strained film's.", "bare_work_function_eV": 4.55}, "fit": "2 cells of Cu₃Sn(021) on 10 of MoSe₂(0001), with [100] along [5-4-10], in 94.9 Å² and 200 atoms; the film is strained by +3.9% and −2.8% in the plane and −0.3% along its normal", "values": {"electron_barrier_eV": 0.51, "hole_barrier_eV": 0.89, "work_of_separation_J_per_m2": 0.52, "shortest_distance_across_A": 2.54, "interface_dipole_eV": 0.05}, "standard_errors": {}, "definitions": {"electron_barrier_eV": "The substrate's conduction edge less the Fermi level.", "hole_barrier_eV": "The Fermi level less the substrate's valence edge.", "work_of_separation_J_per_m2": "The energy to part the interface into two relaxed slabs, with the film still strained.", "shortest_distance_across_A": "The shortest distance between an atom of the substrate and one of the film.", "interface_dipole_eV": "How far joining raises the film's levels against the substrate's, from where a common vacuum level puts them."}, "search": ["the learned potential PET-MAD, with D3's dispersion, relaxed 32 placings, and has a work of separation of 0.78 J/m² for this one", "MoSe₂ ends, before relaxing and in one cell of its face, in Se, Mo at 1.7 Å", "Cu₃Sn ends, before relaxing and in one cell of its face, in Cu₃Sn, Cu₃Sn at 0.9 Å, Cu₃Sn at 2.4 Å"], "other_endings": [], "bonding": "shortest distance across 2.54 Å (Cu–Se, the film's atom first); contacts within 1.17 times their covalent radii and 0.7 Å of both atoms' shortest: Cu–Se 5.3 per nm² at 2.54–2.83 Å", "structure": {"cell_A": [[-1.655, 8.6, 0.0], [-9.93, -5.733, 0.0], [0.0, 0.0, 50.4]], "symbols": "Se Mo Se Se Mo Se Se Mo Se Se Mo Se Se Mo Se Se Mo Se Se Mo Se Se Mo Se Se Mo Se Se Mo Se Se Mo Se Se Mo Se Se Mo Se Se Mo Se Se Mo Se Se Mo Se Se Mo Se Se Mo Se Se Mo Se Se Mo Se Se Mo Se Se Mo Se Se Mo Se Se Mo Se Se Mo Se Se Mo Se Se Mo Se Se Mo Se Se Mo Se Se Mo Se Se Mo Se Se Mo Se Se Mo Se Se Mo Se Se Mo Se Se Mo Se Se Mo Se Se Mo Se Se Mo Se Se Mo Se Cu Cu Sn Cu Cu Sn Cu Cu Cu Cu Sn Cu Cu Sn Cu Cu Cu Cu Sn Cu Cu Sn Cu Cu Cu Cu Sn Cu Cu Sn Cu Cu Cu Cu Sn Cu Cu Sn Cu Cu Cu Cu Sn Cu Cu Sn Cu Cu Cu Cu Sn Cu Cu Sn Cu Cu Cu Cu Sn Cu Cu Sn Cu Cu Cu Cu Sn Cu Cu Sn Cu Cu Cu Cu Sn Cu Cu Sn Cu Cu", "substrate_atoms": 120, "positions_from_the_learned_potential_A": [[-6.62, -1.91, 7.31], [-8.27, -0.96, 8.96], [-6.62, -1.91, 10.61], [-8.27, -0.96, 13.89], [-6.62, -1.91, 15.55], [-8.27, -0.96, 17.21], [-6.62, -1.91, 20.46], [-8.27, -0.96, 22.12], [-6.62, -1.91, 23.78], [-8.26, -0.93, 26.99], [-6.61, -1.89, 28.66], [-8.27, -0.93, 30.27], [-8.27, 0.96, 7.31], [-9.93, 1.91, 8.96], [-8.27, 0.95, 10.61], [-9.93, 1.91, 13.89], [-8.27, 0.96, 15.55], [-9.93, 1.91, 17.21], [-8.27, 0.96, 20.46], [-9.93, 1.91, 22.12], [-8.27, 0.96, 23.78], [-9.92, 1.93, 26.99], [-8.26, 0.99, 28.66], [-9.95, 1.93, 30.29], [-4.96, 6.69, 7.31], [-4.96, -0.96, 8.96], [-4.96, 6.69, 10.61], [-4.96, -0.96, 13.89], [-3.31, -1.91, 15.55], [-4.96, -0.96, 17.21], [-3.31, -1.91, 20.46], [-4.96, -0.96, 22.12], [-3.31, -1.91, 23.78], [-4.95, -0.93, 27.01], [-3.32, -1.91, 28.67], [-4.96, -0.98, 30.34], [-4.96, 0.96, 7.31], [-6.62, 1.91, 8.96], [-4.96, 0.95, 10.61], [-6.62, 1.91, 13.89], [-4.96, 0.96, 15.55], [-6.62, 1.91, 17.21], [-4.96, 0.96, 20.46], [-6.62, 1.91, 22.12], [-4.96, 0.96, 23.78], [-6.59, 1.92, 27.02], [-4.94, 0.96, 28.69], [-6.59, 1.94, 30.31], [-6.62, 3.82, 7.31], [-8.27, 4.78, 8.96], [-6.62, 3.82, 10.61], [-8.27, 4.78, 13.89], [-6.62, 3.82, 15.55], [-8.27, 4.78, 17.21], [-6.62, 3.82, 20.46], [-8.27, 4.78, 22.12], [-6.62, 3.82, 23.78], [-6.61, -3.81, 27.0], [-6.6, 3.84, 28.67], [-6.62, -3.81, 30.29], [-1.65, 0.96, 7.31], [-3.31, 1.91, 8.96], [-1.65, 0.95, 10.61], [-3.31, 1.91, 13.89], [-1.66, 0.96, 15.55], [-3.31, 1.91, 17.21], [-1.66, 0.96, 20.46], [-3.31, 1.91, 22.12], [-1.66, 0.96, 23.78], [-3.3, 1.92, 27.03], [-1.64, 0.98, 28.69], [-3.29, 1.96, 30.33], [-3.31, 3.82, 7.31], [-4.96, 4.78, 8.96], [-3.31, 3.82, 10.61], [-4.96, 4.78, 13.89], [-3.31, 3.82, 15.55], [-4.96, 4.78, 17.21], [-3.31, 3.82, 20.46], [-4.96, 4.78, 22.12], [-3.31, 3.82, 23.78], [-4.96, 4.79, 27.0], [-3.31, 3.85, 28.66], [-4.96, 4.79, 30.33], [-9.93, 3.82, 7.31], [-9.93, -3.82, 8.96], [-9.93, 3.82, 10.61], [-9.93, -3.82, 13.89], [-8.27, -4.78, 15.55], [-9.93, -3.82, 17.21], [-8.27, -4.78, 20.46], [-9.93, -3.82, 22.12], [-8.27, -4.78, 23.78], [-9.93, -3.82, 26.99], [-8.28, -4.76, 28.66], [-9.92, -3.77, 30.31], [-9.93, -1.91, 7.31], [-1.65, 4.78, 8.96], [-9.93, -1.91, 10.61], [-1.66, 4.78, 13.89], [-9.93, -1.91, 15.55], [-1.66, 4.78, 17.21], [-9.93, -1.91, 20.46], [-1.66, 4.78, 22.12], [-9.93, -1.91, 23.78], [-1.66, 4.79, 26.98], [-9.92, -1.9, 28.63], [-1.63, 4.8, 30.25], [-1.65, 6.69, 7.31], [-3.31, 7.64, 8.96], [-1.65, 6.69, 10.61], [-3.31, 7.64, 13.89], [-1.66, 6.69, 15.55], [-3.31, 7.64, 17.21], [-1.66, 6.69, 20.46], [-3.31, 7.64, 22.12], [-1.66, 6.69, 23.78], [-1.67, -0.93, 27.01], [-1.66, 6.7, 28.64], [-3.32, 7.63, 30.31], [-1.93, 5.15, 42.81], [-4.74, 4.7, 42.72], [-7.41, 4.36, 43.09], [-8.39, -4.58, 42.74], [-10.93, 1.7, 42.21], [-2.92, 2.78, 42.51], [-5.6, 2.4, 42.2], [-8.41, 2.04, 42.18], [-6.03, 4.59, 40.65], [-8.7, 4.19, 40.58], [-9.77, -4.76, 40.56], [-3.39, 4.92, 40.58], [-4.23, 2.6, 39.96], [-6.95, 2.24, 39.87], [-9.61, 1.9, 39.85], [-1.75, 2.91, 39.85], [-8.32, -4.53, 38.34], [-2.05, 5.08, 38.3], [-4.73, 4.74, 38.3], [-7.43, 4.38, 38.29], [-8.3, 2.07, 37.56], [-11.05, 1.7, 37.58], [-2.97, 2.79, 37.55], [-5.69, 2.37, 37.46], [-3.26, 4.95, 36.02], [-6.05, 4.56, 35.99], [-8.73, 4.23, 35.94], [-9.89, -4.75, 35.99], [-1.64, 2.96, 35.24], [-4.31, 2.68, 35.07], [-6.94, 2.27, 35.29], [-9.79, 1.86, 35.27], [-7.18, 4.45, 33.69], [-8.55, -4.58, 33.76], [-2.11, 5.06, 33.43], [-4.78, 4.75, 33.05], [-5.73, 2.39, 32.9], [-8.37, 2.12, 32.99], [-11.03, 1.72, 33.11], [-3.06, 2.65, 32.74], [-1.11, 0.85, 42.81], [-3.91, 0.4, 42.72], [-6.59, 0.06, 43.09], [-9.22, -0.28, 42.74], [-10.1, -2.6, 42.21], [-3.75, 7.08, 42.51], [-4.78, -1.9, 42.2], [-7.58, -2.26, 42.18], [-5.2, 0.29, 40.65], [-7.87, -0.11, 40.58], [-10.6, -0.46, 40.56], [-2.56, 0.62, 40.58], [-3.4, -1.7, 39.96], [-6.12, -2.06, 39.87], [-8.79, -2.4, 39.85], [-2.58, 7.21, 39.85], [-9.15, -0.23, 38.34], [-1.22, 0.78, 38.3], [-3.91, 0.44, 38.3], [-6.6, 0.08, 38.29], [-7.46, -2.23, 37.55], [-10.22, -2.59, 37.57], [-3.81, 7.09, 37.54], [-4.85, -1.91, 37.44], [-2.48, 0.63, 36.01], [-5.2, 0.26, 35.95], [-7.92, -0.09, 35.95], [-10.7, -0.45, 35.95], [-2.45, 7.24, 35.27], [-3.42, -1.78, 35.0], [-6.08, -2.03, 35.24], [-8.97, -2.44, 35.22], [-6.5, 0.11, 33.7], [-9.39, -0.27, 33.71], [-1.26, 0.79, 33.56], [-3.99, 0.45, 33.6], [-4.89, -1.78, 32.81], [-7.52, -2.25, 32.93], [-10.2, -2.61, 33.05], [-3.77, 7.08, 32.72]], "relaxed_positions_A": [[-6.62, -1.91, 7.31], [-8.27, -0.96, 8.96], [-6.62, -1.91, 10.61], [-8.27, -0.96, 13.89], [-6.62, -1.91, 15.55], [-8.27, -0.96, 17.21], [-6.62, -1.91, 20.46], [-8.27, -0.96, 22.12], [-6.62, -1.91, 23.78], [-8.25, -0.93, 26.95], [-6.6, -1.9, 28.6], [-8.26, -0.94, 30.24], [-8.27, 0.96, 7.31], [-9.93, 1.91, 8.96], [-8.27, 0.95, 10.61], [-9.93, 1.91, 13.89], [-8.27, 0.96, 15.55], [-9.93, 1.91, 17.21], [-8.27, 0.96, 20.46], [-9.93, 1.91, 22.12], [-8.27, 0.96, 23.78], [-9.91, 1.93, 26.95], [-8.25, 0.98, 28.61], [-9.94, 1.92, 30.27], [-4.96, 6.69, 7.31], [-4.96, -0.96, 8.96], [-4.96, 6.69, 10.61], [-4.96, -0.96, 13.89], [-3.31, -1.91, 15.55], [-4.96, -0.96, 17.21], [-3.31, -1.91, 20.46], [-4.96, -0.96, 22.12], [-3.31, -1.91, 23.78], [-4.95, -0.94, 26.97], [-3.31, -1.92, 28.61], [-4.95, -0.99, 30.31], [-4.96, 0.96, 7.31], [-6.62, 1.91, 8.96], [-4.96, 0.95, 10.61], [-6.62, 1.91, 13.89], [-4.96, 0.96, 15.55], [-6.62, 1.91, 17.21], [-4.96, 0.96, 20.46], [-6.62, 1.91, 22.12], [-4.96, 0.96, 23.78], [-6.58, 1.91, 26.97], [-4.94, 0.95, 28.65], [-6.57, 1.93, 30.3], [-6.62, 3.82, 7.31], [-8.27, 4.78, 8.96], [-6.62, 3.82, 10.61], [-8.27, 4.78, 13.89], [-6.62, 3.82, 15.55], [-8.27, 4.78, 17.21], [-6.62, 3.82, 20.46], [-8.27, 4.78, 22.12], [-6.62, 3.82, 23.78], [-6.6, -3.82, 26.96], [-6.59, 3.83, 28.61], [-6.61, -3.82, 30.26], [-1.65, 0.96, 7.31], [-3.31, 1.91, 8.96], [-1.65, 0.95, 10.61], [-3.31, 1.91, 13.89], [-1.66, 0.96, 15.55], [-3.31, 1.91, 17.21], [-1.66, 0.96, 20.46], [-3.31, 1.91, 22.12], [-1.66, 0.96, 23.78], [-3.29, 1.91, 26.99], [-1.64, 0.97, 28.65], [-3.28, 1.96, 30.31], [-3.31, 3.82, 7.31], [-4.96, 4.78, 8.96], [-3.31, 3.82, 10.61], [-4.96, 4.78, 13.89], [-3.31, 3.82, 15.55], [-4.96, 4.78, 17.21], [-3.31, 3.82, 20.46], [-4.96, 4.78, 22.12], [-3.31, 3.82, 23.78], [-4.96, 4.79, 26.94], [-3.3, 3.84, 28.6], [-4.95, 4.78, 30.28], [-9.93, 3.82, 7.31], [-9.93, -3.82, 8.96], [-9.93, 3.82, 10.61], [-9.93, -3.82, 13.89], [-8.27, -4.78, 15.55], [-9.93, -3.82, 17.21], [-8.27, -4.78, 20.46], [-9.93, -3.82, 22.12], [-8.27, -4.78, 23.78], [-9.93, -3.82, 26.96], [-8.27, -4.77, 28.61], [-9.9, -3.78, 30.28], [-9.93, -1.91, 7.31], [-1.65, 4.78, 8.96], [-9.93, -1.91, 10.61], [-1.66, 4.78, 13.89], [-9.93, -1.91, 15.55], [-1.66, 4.78, 17.21], [-9.93, -1.91, 20.46], [-1.66, 4.78, 22.12], [-9.93, -1.91, 23.78], [-1.65, 4.79, 26.93], [-9.91, -1.9, 28.58], [-1.63, 4.79, 30.22], [-1.65, 6.69, 7.31], [-3.31, 7.64, 8.96], [-1.65, 6.69, 10.61], [-3.31, 7.64, 13.89], [-1.66, 6.69, 15.55], [-3.31, 7.64, 17.21], [-1.66, 6.69, 20.46], [-3.31, 7.64, 22.12], [-1.66, 6.69, 23.78], [-1.66, -0.93, 26.97], [-1.65, 6.69, 28.59], [-3.32, 7.61, 30.28], [-1.94, 5.14, 42.89], [-4.74, 4.69, 42.81], [-7.42, 4.35, 43.18], [-8.4, -4.59, 42.83], [-10.93, 1.69, 42.29], [-2.92, 2.77, 42.6], [-5.61, 2.38, 42.29], [-8.41, 2.03, 42.26], [-6.03, 4.58, 40.74], [-8.7, 4.18, 40.66], [-9.77, -4.77, 40.65], [-3.39, 4.91, 40.67], [-4.23, 2.59, 40.05], [-6.95, 2.23, 39.96], [-9.62, 1.89, 39.93], [-1.75, 2.9, 39.94], [-8.32, -4.55, 38.43], [-2.05, 5.07, 38.38], [-4.74, 4.73, 38.39], [-7.43, 4.37, 38.37], [-8.3, 2.06, 37.66], [-11.05, 1.69, 37.66], [-2.96, 2.78, 37.64], [-5.7, 2.37, 37.54], [-3.26, 4.95, 36.09], [-6.07, 4.55, 36.09], [-8.75, 4.22, 35.99], [-9.92, -4.76, 36.04], [-1.64, 2.97, 35.32], [-4.32, 2.7, 35.15], [-6.95, 2.26, 35.37], [-9.8, 1.86, 35.32], [-7.13, 4.47, 33.77], [-8.58, -4.58, 33.8], [-2.12, 5.05, 33.47], [-4.8, 4.77, 32.91], [-5.72, 2.4, 32.95], [-8.36, 2.13, 33.05], [-11.04, 1.72, 33.18], [-3.15, 2.65, 32.75], [-1.11, 0.84, 42.89], [-3.91, 0.39, 42.81], [-6.59, 0.05, 43.18], [-9.22, -0.29, 42.83], [-10.11, -2.61, 42.29], [-3.75, 7.07, 42.6], [-4.78, -1.92, 42.29], [-7.58, -2.27, 42.26], [-5.21, 0.28, 40.74], [-7.87, -0.12, 40.66], [-10.6, -0.47, 40.65], [-2.56, 0.61, 40.67], [-3.4, -1.71, 40.05], [-6.13, -2.07, 39.96], [-8.79, -2.41, 39.93], [-2.58, 7.2, 39.94], [-9.15, -0.25, 38.43], [-1.23, 0.77, 38.38], [-3.91, 0.43, 38.39], [-6.61, 0.07, 38.37], [-7.46, -2.24, 37.66], [-10.21, -2.6, 37.65], [-3.8, 7.08, 37.63], [-4.87, -1.92, 37.52], [-2.51, 0.63, 36.05], [-5.2, 0.25, 36.02], [-7.93, -0.1, 36.01], [-10.71, -0.46, 36.01], [-2.47, 7.24, 35.32], [-3.44, -1.81, 35.08], [-6.11, -2.03, 35.32], [-8.97, -2.45, 35.28], [-6.48, 0.13, 33.78], [-9.41, -0.27, 33.77], [-1.28, 0.81, 33.58], [-3.98, 0.45, 33.69], [-4.86, -1.76, 32.84], [-7.5, -2.24, 32.99], [-10.2, -2.59, 33.14], [-3.8, 7.1, 32.76]], "largest_force_eV_per_A": 0.014}, "run_times": ["structure search with the learned potential PET-MAD and D3 (200 atoms): 325 s on 16 vCPUs (AMD EPYC).", "r²SCAN+rVV10 potentials and edges of a bulk crystal in our DFT code (6 atoms): 5 s on 16 vCPUs (AMD EPYC).", "HSE06 band edges of a bulk crystal in our DFT code (6 atoms): 9 s on 16 vCPUs (AMD EPYC).", "r²SCAN+rVV10 relaxation of a slab in our DFT code, 3 runs (80 to 200 atoms): 70 to 675 s each on 16 vCPUs (AMD EPYC, Intel Xeon).", "r²SCAN+rVV10 single point of a slab in our DFT code (200 atoms): 851 s on 60 vCPUs (Intel Xeon).", "r²SCAN+rVV10 single point of a slab in our DFT code, 2 runs (80 to 120 atoms): 229 to 299 s each on 16 vCPUs (AMD EPYC)."]}